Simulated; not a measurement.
{"property": "energy of slip along a plane", "host": "PtAl2", "host_structure": "fluorite-type", "slip": "slip by 1/2[1 -1 0] on (1 1 1)", "series": ["The slip by 1/2[1 -1 0] on (1 1 1) in fluorite-type crystals", "Slip in fluorite-type PtAl2"], "definition": "It's the generalised stacking-fault energy: the excess over the perfect crystal, for each unit of area, as the crystal above a plane slips on that below. Its highest value is the unstable fault energy, and isn't a dislocation's Peierls barrier. On the straight path the atoms and the cell relax only along the normal. Its second half mirrors its first. On the free path they also relax sideways, at right angles to the vector. No atom relaxes along the vector, and the plane keeps its smallest cell, so a lower route may exist. Where the plane has unlike gaps between its layers of atoms, the curve is for one of them, which the structure shows.", "method": "r²SCAN, with plane waves and PAW, in a leaning periodic cell of 18 atoms with no vacuum, and one slip plane in its 20 Å. The learned potential PET-MAD mapped 165 shifts, up to 1.5 Å to either side of the straight path. Its lowest route gave the free path's starts. The plane waves faded out smoothly about a cutoff of 570 eV, with Gaussian smearing of 0.2 eV, and energies are taken to zero width. It was relaxed on 8×8×2 (generalised) k-points, and its energy is on 14×14×2 (generalised). The DFT code's search for lower electronic states ran on each final structure, and included magnetic ones. PBEsol, RPBE and LDA repeated the highest points as single points on r²SCAN's structures, at 330, 330 and 330 eV. The structures were scaled by 0.999 for PBEsol, 1.013 for RPBE and 0.991 for LDA, which brings the pure host to that functional's own volume. There is no spin–orbit coupling, and no vibration or temperature. Neighbours are listed out to 3.12 Å, or to 1.22 times the nearest one's distance if that is more.", "known_errors": "The energy of slip hasn't been checked against measurements. Cells half as long again moved six curves' tops by 0.3% on average. A search on a wider grid, with about four times the points, found no lower unbroken path for any of 20 curves drawn at random.", "geometry_r2SCAN": {"vector_in_the_printed_cells_ang": [2.088, -3.616, 0.0], "its_length_ang": 4.176, "gap_between_the_atomic_planes_ang": 1.705}, "straight_path": {"highest_energy_mJ_per_m2": {"r2SCAN": 1371, "PBEsol": 1312, "RPBE": 1202, "LDA": 1377}, "agreement": "The methods agree on the sign. They span 175, or 13% of their mean size.", "its_share_of_the_vector": 0.5, "steepest_slope_r2SCAN_GPa": 10.59, "curve_r2SCAN": {"share_of_the_vector": [0.062, 0.125, 0.188, 0.25, 0.312, 0.375, 0.438, 0.5], "energy_mJ_per_m2": [50.3, 190, 391, 621, 873, 1138, 1317, 1371], "restoring_stress_GPa": [3.79, 6.79, 8.49, 9.17, 10.24, 8.82, 4.68, 0.0], "expansion_along_the_normal_ang": [-0.01, -0.06, -0.15, -0.26, -0.33, -0.3, -0.23, -0.19], "shortest_distance_across_the_plane_ang": ["Al–Pt 2.57", "Pt–Al 2.61", "Al–Al 2.58", "Al–Al 2.53", "Al–Al 2.49", "Al–Al 2.49", "Al–Al 2.52", "Al–Al 2.53"]}, "at_the_highest_point_r2SCAN": {"on_the_coarser_mesh_mJ_per_m2": 1359, "nearest_inequivalent_atoms": [{"element": "Pt", "height_ang": -5.02, "neighbours_ang": "1 Al at 2.524, 1 Al at 2.552, 3 Al at 2.558, 3 Al at 2.568"}, {"element": "Al", "height_ang": -4.13, "neighbours_ang": "1 Pt at 2.543, 3 Pt at 2.568, 3 Al at 2.916, 3 Al at 2.972"}, {"element": "Al", "height_ang": -2.49, "neighbours_ang": "1 Pt at 2.524, 3 Pt at 2.574, 3 Al at 2.779, 3 Al at 2.916"}, {"element": "Pt", "height_ang": -1.59, "neighbours_ang": "3 Al at 2.458, 1 Al at 2.543, 3 Al at 2.574"}, {"element": "Al", "height_ang": -1.11, "neighbours_ang": "3 Pt at 2.458, 1 Al at 2.529, 3 Al at 2.779"}], "cell_ang": [[4.176, 0.0, 0.0], [2.088, 3.616, 0.0], [-1.044, 1.808, 20.271]], "atoms_ang": ["Al 2.088 3.616 1.025", "Pt 2.088 1.206 1.870", "Al 4.176 2.411 2.736", "Al 2.088 1.206 4.435", "Pt 4.176 2.411 5.288", "Al 2.088 3.616 6.172", "Al 4.176 2.411 7.812", "Pt 2.088 3.616 8.715", "Al 2.088 1.206 9.195", "Al 3.132 1.808 11.417", "Pt 1.044 3.014 11.897", "Al 3.132 4.219 12.799", "Al 1.044 3.014 14.440", "Pt 3.132 4.219 15.324", "Al 3.132 1.808 16.177", "Al 3.132 4.219 17.876", "Pt 3.132 1.808 18.741", "Al 1.044 3.014 19.587"]}}, "free_path": "It leapt 1.6 Å sideways between two points, past a ridge that wasn't calculated, so it gives no barrier.", "perfect_crystal_r2SCAN": {"space_group": "Fm-3m (225)", "unstrained_cell_to_which_the_indices_refer": {"a_ang": 5.906, "b_ang": 5.906, "c_ang": 5.906, "alpha": 90.0, "beta": 90.0, "gamma": 90.0}, "bulk_modulus_at_fixed_shape_and_sites_GPa": 141, "atoms": [{"element": "Al", "neighbours_ang": "4 Pt at 2.557, 6 Al at 2.953", "bader_charge_e": 2.01}, {"element": "Pt", "neighbours_ang": "8 Al at 2.557", "bader_charge_e": -4.03}]}, "run_times": ["r²SCAN relaxation of the perfect crystal, in the DFT code (3 atoms): 20 s on 8 vCPUs (AMD EPYC).", "a search of paths of slip on the learned potential PET-MAD (12 atoms): 47 s on 16 vCPUs (AMD EPYC).", "r²SCAN single points of the perfect crystal, in the DFT code (18 atoms): 59 s on 8 vCPUs (AMD EPYC).", "r²SCAN relaxations and single points along a slip, in the DFT code, 3 runs (18 atoms): 251 to 2,751 s each on 16 vCPUs (AMD EPYC).", "PBEsol search for the perfect crystal's volume, in the DFT code (3 atoms): 5 s on 8 vCPUs (AMD EPYC).", "PBEsol single points on r²SCAN's structures, in the DFT code (18 atoms): 69 s on 16 vCPUs (AMD EPYC).", "RPBE search for the perfect crystal's volume, in the DFT code (3 atoms): 7 s on 8 vCPUs (AMD EPYC).", "RPBE single points on r²SCAN's structures, in the DFT code (18 atoms): 96 s on 16 vCPUs (AMD EPYC).", "LDA search for the perfect crystal's volume, in the DFT code (3 atoms): 5 s on 8 vCPUs (AMD EPYC).", "LDA single points on r²SCAN's structures, in the DFT code (18 atoms): 63 s on 16 vCPUs (AMD EPYC)."]}